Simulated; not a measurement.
{"material": "P4/nmm ThOS(001) on Pm-3m PbTiO₃(100)", "family": "junctions of semiconductors and insulators", "design": {"substrate": "PbTiO3 Pm-3m", "film": "ThOS", "fit": 1}, "method": "One abrupt interface between two stoichiometric slabs in vacuum, at 0 K, with the film strained to the substrate. Indices are on the axes of each space group's standard setting. Each crystal was relaxed beforehand in r²SCAN+rVV10 in VASP. The learned potential PET-MAD ranked its faces and endings, and with D3 chose the arrangement, and but for magnetic metals and some other magnets set the film's thinning and inner displacements and each slab's far face, which DFT holds as they are. r²SCAN+rVV10 in our DFT code (PAW, 480 eV, dipole correction) relaxed up to 6 Å on each side of the interface, and the same atoms of each slab alone, for up to three pairs of endings. The values are those of the pair with the highest work of separation less the cost of its two cuts, which is the potential's less what the bare slabs gain in DFT. Band edges are those of the unstrained bulk crystals in HSE06, plus any spin–orbit shift from r²SCAN in VASP, lined up by the atoms' potentials in each slab's middle, and followed to the interface along any field there.", "check_against_measurements": {"summary": "The valence offsets were compared with published measurements on 103 pairs, whatever face was measured, and the conduction offsets on 40, many of them derived from measured gaps. They were 0.91 and 0.93 eV off (root mean square). Half of the valence offsets were within 0.38 eV, but 19 missed by over 1 eV, and the worst by 3.9 eV. Sorted afterwards, those with a face that is said to be made neutral by a partly filled plane, or with a warning of a field, did no better than predicting no change, and those with a gap of over 6 eV were about 1.2 eV off. The work and the dipole are unchecked. About a fifth of the library was added after this comparison: most of its magnets, ordered alloys and semimetals, every crystal of over 24 atoms, and those with Pr, Nd or a noble gas.", "properties": {"valence offset": {"bar": "missed, with a mean error in a change of 0.92 eV, against a bar of 0.35 and 1.76 for predicting no change", "least_change_taken_as_resolved": "0.95 eV"}, "conduction offset": {"bar": "missed, with a mean error in a change of 0.70 eV, against a bar of 0.35 and 1.42 for predicting no change", "least_change_taken_as_resolved": "0.95 eV"}}}, "warnings": ["Nothing tests how far the two crystals would react in time, or whether this interface could be grown. Other faces, endings or oxygen contents can give very different values."], "substrate": {"formula": "PbTiO3", "space_group": "Pm-3m", "lattice_lengths_A": [3.93, 3.93, 3.93], "face": "(100)", "cells_in_the_ending": 1, "outer_planes_before_relaxing": "TiO₂, PbO at 2.0 Å", "on_the_relaxed_bare_face": "each element's outermost atom lies at a depth of 0.0 Å for O, 0.1 Å for Ti and 1.8 Å for Pb", "hse06_gap_eV": 2.71, "r2scan_rvv10_gap_without_spin_orbit_coupling_eV": 1.91, "spin_orbit_coupling_included": true, "bare_ionisation_energy_eV": 6.32, "bare_electron_affinity_eV": 3.61}, "film": {"formula": "ThOS", "space_group": "P4/nmm", "lattice_lengths_A": [3.967, 3.967, 6.753], "face": "(001)", "cells_in_the_ending": 1, "outer_planes_before_relaxing": "S, Th at 1.1 Å, O₂ at 2.4 Å", "on_the_relaxed_bare_face": "each element's outermost atom lies at a depth of 0.0 Å for S, 1.2 Å for Th and 2.5 Å for O", "note": "The lattice lengths are the unstrained crystal's, and the bare levels the strained film's.", "hse06_gap_eV": 1.85, "r2scan_rvv10_gap_without_spin_orbit_coupling_eV": 1.46, "spin_orbit_coupling_included": true, "bare_ionisation_energy_eV": 6.8, "bare_electron_affinity_eV": 4.95}, "fit": "1 cell of ThOS(001) on 1 of PbTiO₃(100), with [010] along [010], in 15.4 Å² and 49 atoms; the film is strained by −0.9% and −0.9% in the plane and +1.0% along its normal", "values": {"valence_offset_eV": -1.1, "conduction_offset_eV": -1.96, "work_of_separation_J_per_m2": 0.82, "shortest_distance_across_A": 2.64, "interface_dipole_eV": -0.62, "alignment": "staggered (type II), with the lower conduction edge in ThOS and the higher valence edge in PbTiO₃"}, "standard_errors": {}, "definitions": {"valence_offset_eV": "The film's valence edge less the substrate's.", "conduction_offset_eV": "The film's conduction edge less the substrate's.", "work_of_separation_J_per_m2": "The energy to part the interface into two relaxed slabs, with the film still strained.", "shortest_distance_across_A": "The shortest distance between an atom of the substrate and one of the film.", "interface_dipole_eV": "How far joining raises the film's levels against the substrate's, from where a common vacuum level puts them."}, "search": ["the learned potential PET-MAD, with D3's dispersion, relaxed 32 placings of 2 pairs of endings, and has a work of separation of 1.03 J/m² for this one", "PbTiO₃ ends, before relaxing and in one cell of its face, in TiO₂, PbO at 2.0 Å", "ThOS ends, before relaxing and in one cell of its face, in S, Th at 1.1 Å, O₂ at 2.4 Å"], "other_endings": ["in the same DFT with PbTiO₃ ending in PbO, TiO₂ at 2.0 Å, which ranks 0.42 J/m² behind: valence offset −1.46 eV, conduction offset −2.32 eV, dipole +0.16 eV and work of separation 0.39 J/m², with a bare ionisation energy of 5.18 eV for PbTiO₃ and S–Pb nearest across (its joined cell's furthest atom, of Pb, moved 0.34 Å; less sure, for charge in r²SCAN's own bands)"], "bonding": "shortest distance across 2.64 Å (S–Ti, the film's atom first); contacts within 1.17 times their covalent radii and 0.7 Å of both atoms' shortest: S–Ti 6.5 per nm² at 2.64 Å", "structure": {"cell_A": [[3.93, 0.0, 0.0], [0.0, 3.93, 0.0], [0.0, 0.0, 60.48]], "symbols": "Pb O Ti O O Pb O Ti O O Pb O Ti O O Pb O Ti O O Pb O Ti O O S Th O O Th S S Th O O Th S S Th O O Th S S Th O O Th S", "substrate_atoms": 25, "positions_from_the_learned_potential_A": [[0.44, 0.05, 7.51], [1.83, 1.96, 7.49], [2.09, 1.99, 9.37], [3.89, 1.93, 9.42], [1.84, 3.92, 9.38], [0.21, 0.03, 11.42], [1.88, 1.95, 11.39], [1.96, 1.96, 13.35], [0.0, 1.96, 13.35], [1.96, 0.0, 13.35], [0.0, 0.0, 15.32], [1.96, 1.96, 15.32], [1.96, 1.96, 17.28], [0.0, 1.96, 17.28], [1.96, 0.0, 17.28], [0.0, 0.0, 19.25], [1.96, 1.96, 19.25], [1.89, 2.04, 21.2], [0.04, 1.91, 21.18], [2.02, 3.9, 21.18], [3.78, 0.14, 23.3], [2.03, 1.91, 23.17], [1.85, 2.07, 25.06], [0.04, 1.92, 25.13], [2.01, 3.89, 25.12], [0.04, 3.91, 52.99], [2.0, 1.95, 51.84], [0.04, 1.95, 50.49], [2.01, 3.91, 50.5], [0.04, 3.91, 49.14], [2.0, 1.95, 48.04], [0.04, 3.91, 46.15], [2.0, 1.95, 45.05], [0.04, 1.95, 43.68], [2.0, 3.91, 43.69], [0.04, 3.91, 42.32], [2.0, 1.95, 41.22], [0.04, 3.91, 39.33], [2.0, 1.95, 38.23], [0.04, 1.95, 36.86], [2.0, 3.91, 36.86], [0.04, 3.91, 35.5], [2.0, 1.95, 34.4], [0.04, 3.91, 32.51], [2.01, 1.95, 31.43], [0.04, 1.95, 30.06], [2.01, 3.91, 30.06], [0.04, 3.91, 28.72], [2.01, 1.94, 27.66]], "relaxed_positions_A": [[0.44, 0.05, 7.51], [1.83, 1.96, 7.49], [2.09, 1.99, 9.37], [3.89, 1.93, 9.42], [1.84, 3.92, 9.38], [0.21, 0.03, 11.42], [1.88, 1.95, 11.39], [1.96, 1.96, 13.35], [0.0, 1.96, 13.35], [1.96, 0.0, 13.35], [0.0, 0.0, 15.32], [1.96, 1.96, 15.32], [1.96, 1.96, 17.28], [0.0, 1.96, 17.28], [1.96, 0.0, 17.28], [0.0, 0.0, 19.25], [1.96, 1.96, 19.25], [1.9, 2.03, 21.18], [0.04, 1.92, 21.19], [2.01, 3.9, 21.19], [3.8, 0.12, 23.28], [2.03, 1.91, 23.19], [1.87, 2.06, 25.05], [0.05, 1.92, 25.15], [2.01, 3.89, 25.15], [0.04, 3.9, 53.04], [2.01, 1.93, 51.89], [0.05, 1.94, 50.54], [2.01, 3.9, 50.55], [0.05, 3.9, 49.19], [2.01, 1.94, 48.09], [0.04, 3.9, 46.2], [2.01, 1.94, 45.1], [0.04, 1.94, 43.73], [2.01, 3.9, 43.74], [0.04, 3.9, 42.37], [2.01, 1.94, 41.27], [0.04, 3.9, 39.38], [2.01, 1.94, 38.28], [0.04, 1.94, 36.91], [2.01, 3.9, 36.91], [0.04, 3.9, 35.55], [2.01, 1.94, 34.45], [0.04, 3.9, 32.56], [2.01, 1.93, 31.46], [0.04, 1.93, 30.1], [2.01, 3.9, 30.1], [0.04, 3.9, 28.73], [2.01, 1.93, 27.68]], "largest_force_eV_per_A": 0.036}, "run_times": ["structure search with the learned potential PET-MAD and D3 (49 atoms): 133 s on 16 vCPUs (AMD EPYC).", "r²SCAN+rVV10 potentials and edges of a bulk crystal in our DFT code, 2 runs (5 to 6 atoms): 7 to 9 s each on 16 vCPUs (AMD EPYC, Intel Xeon).", "HSE06 band edges of a bulk crystal in our DFT code, 2 runs (5 to 6 atoms): 5 to 6 s each on 16 vCPUs (AMD EPYC).", "r²SCAN+rVV10 relaxation of a slab in our DFT code, 5 runs (24 to 49 atoms): 23 to 156 s each on 16 vCPUs (Intel Xeon).", "r²SCAN+rVV10 single point of a slab in our DFT code, 5 runs (24 to 49 atoms): 17 to 114 s each on 16 vCPUs (Intel Xeon)."]}